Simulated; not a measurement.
{"series": "The (010) films of Ru2Si (space group Pnma)", "what_changes": "the thickness", "about": "These values are gathered from the members' own records, and the series may have further members that aren't given here. A pair of members is compared in the methods that have both. The methods disagree on it if two put it in opposite orders, each by more than any stated margin, and it's otherwise too close to tell if one is within that margin. Signs are counted likewise. A percentage is null where the mean size is within the margin. Agreement between methods doesn't show that they're right.", "quantities": [{"quantity": "the ballistic conductance per area along [100], in 1/(fΩ m²)", "methods_and_checks": [{"for": ["0.20 nm, of Ru4Si2"], "about": "Plane-wave DFT in VASP, for perfect, free-standing cuts through the crystal, relaxed in r²SCAN in their shortest repeat, and scaled to each other method's lattice. Sizes are nominal. The ballistic conductance counts the open channels at 300 K, and isn't a resistivity. It hasn't been checked against measurements."}, {"for": ["0.40 nm, of Ru8Si4", "0.80 nm, of Ru16Si8"], "about": "Plane-wave DFT in VASP, for perfect, free-standing cuts through the crystal, relaxed in r²SCAN in their shortest repeat, and scaled to each other method's lattice. PBEsol+SOC has spin–orbit coupling. Sizes are nominal. The ballistic conductance counts the open channels at 300 K, and isn't a resistivity. It hasn't been checked against measurements."}], "members": [{"member": "0.20 nm, of Ru4Si2", "note": "It has moments in r²SCAN, unlike the bulk in these runs. r²SCAN tends to overestimate a metal's moments, so they may be too large or spurious.", "r²SCAN": 1.05, "PBEsol": 1.33, "RPBE": 1.35}, {"member": "0.40 nm, of Ru8Si4", "note": "In r²SCAN, PBEsol, RPBE and PBEsol+SOC the conductance changes by over half within 0.1 eV of the chemical potential, so a small error in the levels would move it much.", "r²SCAN": 0.29, "PBEsol": 0.496, "RPBE": 0.463, "PBEsol+SOC": 0.486}, {"member": "0.80 nm, of Ru16Si8", "r²SCAN": 0.307, "PBEsol": 0.331, "RPBE": 0.318, "PBEsol+SOC": 0.315}], "agreement": {"margin": 0.02, "all methods": {"on_each_member's_sign": {"agree": 3, "disagree": 0}, "on_each_pair's_order": {"agree": 2, "disagree": 0, "too_close_to_tell": 1}}, "PBEsol against r²SCAN": {"on_each_member's_sign": {"agree": 3, "disagree": 0}, "on_each_pair's_order": {"agree": 2, "disagree": 0, "too_close_to_tell": 1}, "mean_difference": 0.17, "mean_absolute_difference_as_percent_of_the_mean_size": 31.0, "mean_absolute_difference_in_changes_between_members_as_percent_of_their_mean_size": 33.7}, "RPBE against r²SCAN": {"on_each_member's_sign": {"agree": 3, "disagree": 0}, "on_each_pair's_order": {"agree": 2, "disagree": 0, "too_close_to_tell": 1}, "mean_difference": 0.161, "mean_absolute_difference_as_percent_of_the_mean_size": 29.4, "mean_absolute_difference_in_changes_between_members_as_percent_of_their_mean_size": 38.0}, "PBEsol+SOC against r²SCAN": {"on_each_member's_sign": {"agree": 2, "disagree": 0}, "on_each_pair's_order": {"agree": 0, "disagree": 0, "too_close_to_tell": 1}, "mean_difference": 0.102, "mean_absolute_difference_as_percent_of_the_mean_size": 34.2, "mean_absolute_difference_in_changes_between_members_as_percent_of_their_mean_size": null}}}, {"quantity": "the ballistic conductance per area along [001], in 1/(fΩ m²)", "methods_and_checks": [{"for": ["0.20 nm, of Ru4Si2"], "about": "Plane-wave DFT in VASP, for perfect, free-standing cuts through the crystal, relaxed in r²SCAN in their shortest repeat, and scaled to each other method's lattice. Sizes are nominal. The ballistic conductance counts the open channels at 300 K, and isn't a resistivity. It hasn't been checked against measurements."}, {"for": ["0.40 nm, of Ru8Si4", "0.80 nm, of Ru16Si8"], "about": "Plane-wave DFT in VASP, for perfect, free-standing cuts through the crystal, relaxed in r²SCAN in their shortest repeat, and scaled to each other method's lattice. PBEsol+SOC has spin–orbit coupling. Sizes are nominal. The ballistic conductance counts the open channels at 300 K, and isn't a resistivity. It hasn't been checked against measurements."}], "members": [{"member": "0.20 nm, of Ru4Si2", "note": "It has moments in r²SCAN, unlike the bulk in these runs. r²SCAN tends to overestimate a metal's moments, so they may be too large or spurious.", "r²SCAN": 0.44, "PBEsol": 0.704, "RPBE": 0.545}, {"member": "0.40 nm, of Ru8Si4", "note": "In r²SCAN, PBEsol, RPBE and PBEsol+SOC the conductance changes by over half within 0.1 eV of the chemical potential, so a small error in the levels would move it much.", "r²SCAN": 0.247, "PBEsol": 0.341, "RPBE": 0.339, "PBEsol+SOC": 0.304}, {"member": "0.80 nm, of Ru16Si8", "r²SCAN": 0.265, "PBEsol": 0.304, "RPBE": 0.286, "PBEsol+SOC": 0.294}], "agreement": {"margin": 0.02, "all methods": {"on_each_member's_sign": {"agree": 3, "disagree": 0}, "on_each_pair's_order": {"agree": 2, "disagree": 0, "too_close_to_tell": 1}}, "PBEsol against r²SCAN": {"on_each_member's_sign": {"agree": 3, "disagree": 0}, "on_each_pair's_order": {"agree": 2, "disagree": 0, "too_close_to_tell": 1}, "mean_difference": 0.132, "mean_absolute_difference_as_percent_of_the_mean_size": 41.7, "mean_absolute_difference_in_changes_between_members_as_percent_of_their_mean_size": 116.6}, "RPBE against r²SCAN": {"on_each_member's_sign": {"agree": 3, "disagree": 0}, "on_each_pair's_order": {"agree": 2, "disagree": 0, "too_close_to_tell": 1}, "mean_difference": 0.0727, "mean_absolute_difference_as_percent_of_the_mean_size": 22.9, "mean_absolute_difference_in_changes_between_members_as_percent_of_their_mean_size": 43.5}, "PBEsol+SOC against r²SCAN": {"on_each_member's_sign": {"agree": 2, "disagree": 0}, "on_each_pair's_order": {"agree": 0, "disagree": 0, "too_close_to_tell": 1}, "mean_difference": 0.043, "mean_absolute_difference_as_percent_of_the_mean_size": 16.8, "mean_absolute_difference_in_changes_between_members_as_percent_of_their_mean_size": null}}}, {"quantity": "the excess energy over the bulk and any surplus element, for the nominal surface, as a mean of both faces, in J/m²", "methods_and_checks": [{"for": ["0.20 nm, of Ru4Si2"], "about": "Plane-wave DFT in VASP, for perfect, free-standing cuts through the crystal, relaxed in r²SCAN in their shortest repeat, and scaled to each other method's lattice. Sizes are nominal. The ballistic conductance counts the open channels at 300 K, and isn't a resistivity. It hasn't been checked against measurements."}, {"for": ["0.40 nm, of Ru8Si4", "0.80 nm, of Ru16Si8"], "about": "Plane-wave DFT in VASP, for perfect, free-standing cuts through the crystal, relaxed in r²SCAN in their shortest repeat, and scaled to each other method's lattice. PBEsol+SOC has spin–orbit coupling. Sizes are nominal. The ballistic conductance counts the open channels at 300 K, and isn't a resistivity. It hasn't been checked against measurements."}], "members": [{"member": "0.20 nm, of Ru4Si2", "note": "It has moments in r²SCAN, unlike the bulk in these runs. r²SCAN tends to overestimate a metal's moments, so they may be too large or spurious.", "r²SCAN": 2.35, "PBEsol": 2.75, "RPBE": 2.13}, {"member": "0.40 nm, of Ru8Si4", "note": "In r²SCAN, PBEsol, RPBE and PBEsol+SOC the conductance changes by over half within 0.1 eV of the chemical potential, so a small error in the levels would move it much.", "r²SCAN": 2.36, "PBEsol": 2.56, "RPBE": 2.02}, {"member": "0.80 nm, of Ru16Si8", "r²SCAN": 2.36, "PBEsol": 2.57, "RPBE": 2.02}], "agreement": {"margin": 0.03, "all methods": {"on_each_member's_sign": {"agree": 3, "disagree": 0}, "on_each_pair's_order": {"agree": 0, "disagree": 0, "too_close_to_tell": 3}}, "PBEsol against r²SCAN": {"on_each_member's_sign": {"agree": 3, "disagree": 0}, "on_each_pair's_order": {"agree": 0, "disagree": 0, "too_close_to_tell": 3}, "mean_difference": 0.27, "mean_absolute_difference_as_percent_of_the_mean_size": 11.5, "mean_absolute_difference_in_changes_between_members_as_percent_of_their_mean_size": null}, "RPBE against r²SCAN": {"on_each_member's_sign": {"agree": 3, "disagree": 0}, "on_each_pair's_order": {"agree": 0, "disagree": 0, "too_close_to_tell": 3}, "mean_difference": -0.3, "mean_absolute_difference_as_percent_of_the_mean_size": 12.7, "mean_absolute_difference_in_changes_between_members_as_percent_of_their_mean_size": null}}}]}